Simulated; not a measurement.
{"material": "P6₃mc InN(11-20) on Pnma Ba₅P₄(010)", "family": "junctions of semiconductors and insulators", "design": {"substrate": "Ba5P4", "film": "InN", "fit": 1}, "method": "Our DFT code. r²SCAN+rVV10 with PAW at 480 eV and a dipole correction, on two stoichiometric slabs that meet at one interface, in vacuum. A metal's slab is about 12 Å thick, and another's about 18 to 22 Å, or less in the densest crystals. The learned potential PET-MAD, with D3, thins the strained film, relaxes each slab's far face, and searches the placings of a few stored endings. It moves a magnetic metal, and some other magnets, only as a whole, and those thin as a usual metal does. For up to three pairs of endings, DFT then relaxes up to 6 Å on each side of the interface, with the rest of the film rigid, and the same atoms of each slab alone. The values are those of the pair with the highest work of separation less the cost of its two cuts, which is the potential's less what the bare slabs gain in DFT. Band edges are the unstrained bulk crystals' in HSE06, plus spin–orbit shifts from r²SCAN in VASP where an element is as heavy as Cu (in a magnet, only with Se, Br, Te or I). They are lined up by the atoms' potentials in each slab's middle, and followed to the interface along any field there. Where a metal's carriers enter r²SCAN's own bands, they are read just behind the relaxed atoms. The crystals were relaxed once beforehand in VASP's r²SCAN+rVV10, and PET-MAD ranked their faces.", "check_against_measurements": {"summary": "The valence offsets were compared with published measurements on 103 pairs, whatever face was measured, and the conduction offsets on 40, many of them derived from measured gaps. They were 0.91 and 0.93 eV off (root mean square). Half of the valence offsets were within 0.38 eV, but 19 missed by over 1 eV, and the worst by 3.9 eV. Sorted afterwards, those with a face that is said to be made neutral by a partly filled plane, or with a warning of a field, did no better than predicting no change, and those with a gap of over 6 eV were about 1.2 eV off. The work and the dipole are unchecked. About a fifth of the library was added after this comparison: most of its magnets, ordered alloys and semimetals, every crystal of over 24 atoms, and those with Pr, Nd or a noble gas.", "properties": {"valence offset": {"bar": "missed, with a mean error in a change of 0.92 eV, against a bar of 0.35 and 1.76 for predicting no change", "least_change_taken_as_resolved": "0.95 eV"}, "conduction offset": {"bar": "missed, with a mean error in a change of 0.70 eV, against a bar of 0.35 and 1.42 for predicting no change", "least_change_taken_as_resolved": "0.95 eV"}}}, "no_result": "The band edges of bulk Ba₅P₄ couldn't be calculated, so no DFT was run on the interface. The electrons did not reach self-consistency.", "run_times": ["r²SCAN+rVV10 potentials and edges of a bulk crystal in our DFT code, 2 runs (4 to 36 atoms): 4 to 35 s each on 16 vCPUs (AMD EPYC, Intel Xeon).", "HSE06 band edges of a bulk crystal in our DFT code (36 atoms): 22 s on 60 vCPUs (AMD EPYC).", "HSE06 band edges of a bulk crystal in our DFT code (4 atoms): 6 s on 16 vCPUs (AMD EPYC).", "structure search with the learned potential PET-MAD and D3 (158 atoms): 430 s on 16 vCPUs (AMD EPYC)."]}